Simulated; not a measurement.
{"property": "nucleation of a metal on a surface: a small cluster, flat against heaped", "metal": "Mo", "atoms": 5, "substrate": "α-cristobalite SiO₂(101) with 4.9 Si–CH₃ per nm²", "series": ["Mo clusters on α-cristobalite SiO₂(101) with 4.9 Si–CH₃ per nm², by the number of atoms", "Clusters of 5 atoms on α-cristobalite SiO₂(101) with 4.9 Si–CH₃ per nm², by the metal", "Clusters of 5 Mo atoms, by the substrate"], "slab": "The slab was cut from the bulk crystal, with two sheets of tetrahedra. Its lowest layers are held at the bulk's places, and their cut bonds are capped with H. Its top was annealed with the learned potential PET-MAD-S 1.6, and r²SCAN+rVV10 then chose among several forms. Its cell has 128 atoms.", "method": "Plane-wave PAW DFT, with a dipole correction, a 2×2 k-mesh and 0.03 eV of Gaussian smearing, from which the energies are extrapolated to none. r²SCAN+rVV10 (cutoff 570 eV) chose the structures. PBEsol (510 eV) and rev-vdW-DF2 (510 eV) relaxed those again wherever they give a value, with no wider search. All are on r²SCAN+rVV10's lattice. In the DFT code each final energy had a search for lower electronic states with collinear spins, which doesn't try every magnetic order. There is no spin–orbit, zero-point or thermal term, and no vibrations were calculated. The free atom is in each method's lowest state, which needn't be the real atom's.", "search": "The learned potentials PET-MAD-S v1.6.0 and PET-OMat-S v1.0.0 (with D3) and a third one relaxed 506 random, grown and altered starts, and any that split or came within 4.3 Å of its periodic image was dropped. r²SCAN+rVV10 at 450 eV on a 1×1 k-mesh shifted off Γ began to relax 20 of their low structures, and went on with 10, of which 2 had the full settings. A potential also chose some of the relaxations' steps, but every structure here ends on DFT's own forces (at most 0.06 eV/Å, or 0.08 in the other relaxed methods).", "definitions": "A cluster is heaped if an atom sits on top of others, or stands over 1.2 Å above one and clearly further from the slab, so an upright one counts. Any other is called flat, and can be tilted, puckered or even three-dimensional. Either may be a saddle. One under which a bond of the slab has parted counts apart, as reacted. Reactions, alloying and defects weren't searched for. But for their difference, the energies are of the lower of flat and heaped, and a positive binding is a gain.", "known_errors": "This method missed our own marks against measurements. In r²SCAN+rVV10, dimers' binding on metals had a median error of 47% (0.09 eV; always guessing the measured median gives 34%), too strong in 6 of 14, with the right sign in 10 of 11 changes over 0.1 eV. Lone atoms' binding, nearly all on metals, had a median error of 26% (0.53 eV; always guessing the measured median gives 15%), too strong in 21 of 26, with the right sign in 48 of 62 changes over 0.1 eV. Whether the flat cluster of six is the lower gave the observed wetting in 50 of 59 pairs, and wrongly said 'wets' in 9 and 'does not wet' in 0, while guessing that metals alone are wetted gets 50. No nitride, silica or passivated face was among these. A search of twice the effort from another seed, on 25 random pairs of this sort, ended over 0.1 eV lower for 8 of 129 structures and as much higher for 1 (by at most 1.2 eV, or 11% of that one's binding against free atoms). It found 6 forms that the first hadn't, and missed 3. With a denser mesh (and a metal one layer thicker) or a wider sheet, the binding per atom of 12 clusters of four against free atoms moved by at most 0.09 eV (2%). Heaped less flat moved by at most 0.11 eV (10% of its mean size), but for one case whose new search missed the lowest heap, by 2.0 eV.", "doubts": ["Some of these results are doubtful; see the notes after them."], "energies_eV": {"binding per atom, against lone adatoms": {"r²SCAN+rVV10": 2.29, "PBEsol": 3.61, "rev-vdW-DF2": 3.25}, "binding of the last atom, against a lone adatom": {"r²SCAN+rVV10": 3.56, "PBEsol": 5.02, "rev-vdW-DF2": 4.45}, "energy per atom over the bulk metal": {"r²SCAN+rVV10": 3.45, "PBEsol": 3.38, "rev-vdW-DF2": 3.29}, "binding per atom, against free atoms": {"r²SCAN+rVV10": 2.53, "PBEsol": 3.74, "rev-vdW-DF2": 3.47}, "binding against two clusters, of 3 and 2 atoms": {"r²SCAN+rVV10": 4.47, "PBEsol": 5.53, "rev-vdW-DF2": 4.81}}, "agreement_on_the_sign": {"binding per atom, against lone adatoms": "all 3 methods agree"}, "forms_not_found": {"flat": "Of the flat structures that r²SCAN+rVV10 followed, 9 became heaped."}, "structures_in_r²SCAN+rVV10": {"surface_cell_ang": [[12.86, 0.0], [-2.05, 12.69]], "heaped": {"shape": "three-dimensional", "raised_atoms": 2, "distances_between_neighbours_ang": [2.21, 2.25, 2.28, 2.33, 2.33, 2.59, 2.71, 2.83, 2.92], "each_atom's_nearest_in_the_slab_ang": ["H 2.25", "H 3.54", "H 1.98, O 2.42, C 2.58", "H 3.14, H 3.44, H 3.47", "H 2.19, H 2.34, C 2.69"], "heights_over_the_clean_slab's_highest_atom_but_H_ang": [0.68, 2.82, 0.49, 2.28, 1.81], "largest_move_of_a_slab_atom_but_H_ang": 0.31, "bader_charge_e": 0.32, "atoms'_Hirshfeld_moments_muB": [0.3, -0.5, 0.0, -0.2, 0.4], "moment_of_the_cell_muB": 0.0, "highest_filled_and_lowest_empty_level_on_the_mesh_from_the_vacuum_eV": [-3.13, -2.19], "binding_within_the_cluster_lifted_off_and_frozen_eV": 10.9, "binding_of_that_frozen_cluster_to_the_slab_eV": 1.77, "distance_to_its_periodic_image_ang": 9.9, "atoms_from_its_middle_ang": ["Mo -1.54 0.28 -0.93", "Mo -0.90 -0.02 1.21", "Mo 0.22 -1.15 -1.13", "Mo 1.58 -0.53 0.66", "Mo 0.64 1.42 0.20"], "nearest_slab_atoms_ang": ["H -0.49 -2.95 -0.72", "H 1.90 1.64 -1.58", "H -3.33 -1.04 -1.34", "H 0.34 2.57 -1.82", "O 0.95 -1.85 -3.32", "C -0.35 -3.61 -1.67", "C 1.37 2.41 -2.19", "H -4.27 0.43 -0.92", "C -4.17 -0.39 -1.65", "O -2.68 1.20 -3.34", "Si -0.30 -2.93 -3.37", "H 0.57 -4.18 -1.49", "H 1.94 3.34 -2.12", "O -1.64 -2.13 -3.79"]}}, "lone_adatom": {"binding_against_the_free_atom_eV": {"r²SCAN+rVV10": 0.24, "PBEsol": 0.12, "rev-vdW-DF2": 0.23}, "in_r²SCAN+rVV10": {"each_atom's_nearest_in_the_slab_ang": ["H 2.89, H 2.95, O 3.03, H 3.07, H 3.27"], "heights_over_the_clean_slab's_highest_atom_but_H_ang": [1.1], "largest_move_of_a_slab_atom_but_H_ang": 0.1, "bader_charge_e": 0.09, "atoms'_Hirshfeld_moments_muB": [5.6], "moment_of_the_cell_muB": 6.0, "highest_filled_and_lowest_empty_level_on_the_mesh_from_the_vacuum_eV": [-4.26, -1.3]}}, "free_atom's_unpaired_electrons": {"r²SCAN+rVV10": 6.0, "PBEsol": 6.0, "rev-vdW-DF2": 6.0, "HSE06+D3(BJ)": 6.0}, "bulk_metal_cohesive_energy_eV": {"r²SCAN+rVV10": 5.99, "PBEsol": 7.12, "rev-vdW-DF2": 6.76}, "clean_slab_in_r²SCAN+rVV10": {"band_edges_from_the_vacuum_on_a_2x2_mesh_through_Gamma_eV": [-7.33, -0.64]}, "other_runs": "Those of the lone adatom, the clean slab and the other references are in this pair's record of two atoms, and each smaller cluster's in its own.", "notes_on_the_results": {"doubts": ["With 1, 2 and 3 Mo a reacted structure lies lower in r²SCAN+rVV10, so the intact ones that the energies use are only metastable."]}, "run_times": ["relaxations with a learned potential, and not DFT, 4 runs (133 atoms): 2 to 29 s each on one shared H100.", "search for a cluster's structures on the learned potential PET-MAD-S v1.6.0 (133 atoms): 1,749 s on 8 vCPUs (AMD EPYC).", "search for a cluster's structures on the learned potential PET-OMat-S v1.0.0 (133 atoms): 1,522 s on 8 vCPUs (AMD EPYC).", "r²SCAN+rVV10 points of a first look at a cluster (first steps chosen on PET-MAD-S v1.6.0, corrected to them), in the DFT code, 5 runs (133 atoms): 570 to 1,903 s each on 8 vCPUs (AMD EPYC, AMD EPYC 9755, Intel Xeon).", "r²SCAN+rVV10 points of a first look at a cluster (first steps chosen on PET-OMat-S v1.0.0, corrected to them), in the DFT code, 11 runs (133 atoms): 231 to 1,145 s each on 8 vCPUs (AMD EPYC, AMD EPYC 9755, Intel Xeon).", "r²SCAN+rVV10 points of a first look at a cluster, in the DFT code, 4 runs (133 atoms): 774 to 1,302 s each on 8 vCPUs (AMD EPYC 9755, Intel Xeon).", "r²SCAN+rVV10 points that relax a cluster (first steps chosen on PET-OMat-S v1.0.0, corrected to them), in the DFT code, 6 runs (133 atoms): 1,756 to 4,897 s each on 8 vCPUs (AMD EPYC 9755, Intel Xeon).", "r²SCAN+rVV10 points that relax a cluster, in the DFT code, 3 runs (133 atoms): 393 to 935 s each on 8 vCPUs (AMD EPYC, Intel Xeon).", "r²SCAN+rVV10 points that relax a cluster (first steps chosen on PET-MAD-S v1.6.0, corrected to them), in the DFT code (133 atoms): 207 s on 8 vCPUs (AMD EPYC).", "r²SCAN+rVV10 points that relax a cluster, with the search for lower states, in the DFT code, 2 runs (133 atoms): 885 to 1,249 s each on 16 vCPUs (AMD EPYC 9755).", "PBEsol points that relax a cluster, with the search for lower states, in the DFT code (133 atoms): 575 s on 16 vCPUs (Intel Xeon 6975P-C).", "rev-vdW-DF2 points that relax a cluster, with the search for lower states, in the DFT code (133 atoms): 413 s on 16 vCPUs (AMD EPYC).", "r²SCAN+rVV10 single points of a cluster lifted off its slab, with the search for lower states, in the DFT code (5 atoms): 468 s on 8 vCPUs (AMD EPYC)."]}